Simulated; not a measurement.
{"formula": "Ge3O4", "space_group": "P4_2/mbc", "property": "orbital make-up of the electronic states", "method": {"name": "r²SCAN, with Löwdin's projections of the states", "program": "our DFT code", "known_error": "In our tests on 61 crystals, our DFT code and VASP agreed within 0.05 eV on a centre and 1 point on a share nine times in ten, but another choice of orbitals often changes a share by 10 to 60% of itself, and typically moves a centre by 0.1 eV, or by 0.3 for an early metal's d and 0.7 for a metal's p."}, "notes": ["Our DFT code projects the states on free atoms' orbitals, made orthogonal by Löwdin's method, and our own script averages over energy, so counts and shares are approximate.", "A shell's centre is the mean energy of the middle 80% of its filled states, over all its element's atoms, and its marks are the means around their 10% and 90% points. Its count includes its share of the bonds, so a formally empty shell has one too.", "What a shell has below the lowest energy that is counted, as in the 2s bands of N, O and F, is left out, so its count can be short.", "Energies are from the valence-band top, and states are counted down to −12 eV, or −17 for Ge 4s. A shell may have gaps between its marks, so its centre is a mean and needn't be a level. Weight in a distant band can pull a mark far out, and the centre too.", "The shares of the highest filled and the lowest empty state are means over any states that are degenerate with them. Those within 0.3 eV can differ, since a flatter band nearby can outweigh that state.", "The rest of the states lies in shells that aren't named, such as most elements' outer s, or in no orbital, as between the atoms.", "The remaining notes are on the crystal's structure and ground state.", "The gap in r²SCAN is typically 20 to 30% too narrow, by our tests."], "caution": "The crystal's structure or ground state is in some doubt; see the notes after the results.", "values": {"filled_shells": {"Ge 4s": {"electrons_per_atom": 1.3, "centre_eV": -5.93, "lower_mark_eV": -10.1, "upper_mark_eV": -0.5}, "Ge 4p": {"electrons_per_atom": 1.2, "centre_eV": -4.61, "lower_mark_eV": -7.7, "upper_mark_eV": -1.0}, "O 2p": {"electrons_per_atom": 5.0, "centre_eV": -4.8, "lower_mark_eV": -8.7, "upper_mark_eV": -2.3}}, "shares_within_0.3_eV_of_the_valence_band_top_percent": {"Ge 4s": 39, "O 2p": 38, "Ge 4p": 21, "the rest": 2}, "shares_within_0.3_eV_of_the_conduction_band_bottom_percent": {"Ge 4p": 56, "Ge 4s": 15, "O 2p": 13, "the rest": 17}, "shares_of_the_highest_filled_state_percent": {"Ge 4s": 40, "O 2p": 39, "Ge 4p": 20, "the rest": 2}, "shares_of_the_lowest_empty_state_percent": {"Ge 4p": 33, "Ge 4s": 33, "O 2p": 11, "the rest": 23}}, "structure": {"cell": {"a": 8.042, "c": 5.641}, "sites": [["Ge", "4d", 0, 0.5, 0.25], ["Ge", "8h", 0.148, 0.1674, 0], ["O", "8g", 0.3317, 0.8317, 0.25], ["O", "8h", 0.1023, 0.6203, 0]], "relaxed_in": "r²SCAN", "starting_structure": "a guess, made by putting other elements into another crystal's structure, and relaxing or resizing it with learned potentials"}, "ground_state": {"method": "r²SCAN", "program": "our DFT code", "energy_above_hull_meV_per_atom": 100, "magnetic_order": "none"}, "notes_on_the_results": {"notes": ["The remaining notes are on the crystal's structure and ground state.", "The crystal's relaxation began in space group Pbam with 28 atoms in the primitive cell, and ended within 0.03 Å of the higher symmetry of space group P4_2/mbc.", "Learned potentials relaxed some other structures of this formula and put them higher, and DFT didn't calculate them, so one may still be lower."]}, "run_times": {"this_property": ["Our DFT code, r²SCAN single point with density of states (28 atoms, 45 k-points, 490-point k-mesh for the density of states): 27 s on 16 vCPUs (AMD EPYC)."]}}